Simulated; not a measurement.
{"material": "Pnma Sr₂Ge(001) on P2/c GdTaO₄(001)", "family": "junctions of semiconductors and insulators", "design": {"substrate": "GdTaO4", "film": "Sr2Ge", "fit": 1}, "method": "One abrupt interface between two stoichiometric slabs in vacuum, at 0 K, with the film strained to the substrate. Indices are on the axes of each space group's standard setting. Each crystal was relaxed beforehand in r²SCAN+rVV10 in VASP. The learned potential PET-MAD ranked its faces and endings, and with D3 chose the arrangement, and but for magnetic metals and some other magnets set the film's thinning and inner displacements and each slab's far face, which DFT holds as they are. r²SCAN+rVV10 in our DFT code (PAW, 480 eV, dipole correction) relaxed up to 6 Å on each side of the interface, and the same atoms of each slab alone, for up to three pairs of endings. The values are those of the pair with the highest work of separation less the cost of its two cuts, which is the potential's less what the bare slabs gain in DFT. Band edges are those of the unstrained bulk crystals in HSE06, plus any spin–orbit shift from r²SCAN in VASP, lined up by the atoms' potentials in each slab's middle, and followed to the interface along any field there.", "check_against_measurements": {"summary": "The valence offsets were compared with published measurements on 103 pairs, whatever face was measured, and the conduction offsets on 40, many of them derived from measured gaps. They were 0.91 and 0.93 eV off (root mean square). Half of the valence offsets were within 0.38 eV, but 19 missed by over 1 eV, and the worst by 3.9 eV. Sorted afterwards, those with a face that is said to be made neutral by a partly filled plane, or with a warning of a field, did no better than predicting no change, and those with a gap of over 6 eV were about 1.2 eV off. The work and the dipole are unchecked. About a fifth of the library was added after this comparison: most of its magnets, ordered alloys and semimetals, every crystal of over 24 atoms, and those with Pr, Nd or a noble gas.", "properties": {"valence offset": {"bar": "missed, with a mean error in a change of 0.92 eV, against a bar of 0.35 and 1.76 for predicting no change", "least_change_taken_as_resolved": "0.95 eV"}, "conduction offset": {"bar": "missed, with a mean error in a change of 0.70 eV, against a bar of 0.35 and 1.42 for predicting no change", "least_change_taken_as_resolved": "0.95 eV"}}}, "known_limit": "Where our DFT code holds a lanthanide's 4f shell in the core, it uses pslibrary's PAW files with an added f projector. That projector was set by agreement with VASP, so a repeat in VASP isn't wholly independent.", "warnings": ["The 4f electrons of Gd are held in the core, as for a trivalent atom, by pslibrary's PAW files with an added f projector that was set by agreement with VASP.", "Nothing tests how far the two crystals would react in time, or whether this interface could be grown. Other faces, endings or oxygen contents can give very different values."], "caution": "Some of these results are doubtful; see the notes after them.", "substrate": {"formula": "GdTaO4", "space_group": "P2/c", "lattice_lengths_A": [5.141, 5.462, 5.326], "face": "(001)", "cells_in_the_ending": 1, "outer_planes_before_relaxing": "O, O at 0.5 Å, GdTa at 1.3 Å, O at 2.1 Å (the cut goes through a plane of O₂, and leaves it partly filled, with O)", "on_the_relaxed_bare_face": "each element's outermost atom lies at a depth of 0.0 Å for O, 1.1 Å for Gd and 1.1 Å for Ta", "hse06_gap_eV": 5.6, "r2scan_rvv10_gap_without_spin_orbit_coupling_eV": 4.54, "spin_orbit_coupling_included": true, "bare_ionisation_energy_eV": 8.45, "bare_electron_affinity_eV": 2.85}, "film": {"formula": "Sr2Ge", "space_group": "Pnma", "lattice_lengths_A": [8.11, 5.14, 9.569], "face": "(001)", "cells_in_the_ending": 1, "outer_planes_before_relaxing": "Sr, SrGe at 0.8 Å, SrGe at 2.5 Å", "on_the_relaxed_bare_face": "each element's outermost atom lies at a depth of 0.0 Å for Sr and 0.8 Å for Ge", "note": "The lattice lengths are the unstrained crystal's, and the bare levels the strained film's.", "hse06_gap_eV": 0.78, "r2scan_rvv10_gap_without_spin_orbit_coupling_eV": 0.64, "spin_orbit_coupling_included": true, "bare_ionisation_energy_eV": 2.67, "bare_electron_affinity_eV": 1.88}, "fit": "2 cells of Sr₂Ge(001) on 3 of GdTaO₄(001), with [010] along [100], in 84.2 Å² and 186 atoms; the film is strained by +1.0% and +0.0% in the plane and −0.2% along its normal", "values": {"valence_offset_eV": 5.09, "conduction_offset_eV": 0.27, "work_of_separation_J_per_m2": 0.9, "shortest_distance_across_A": 2.39, "interface_dipole_eV": -0.7, "alignment": "staggered (type II), with the lower conduction edge in GdTaO₄ and the higher valence edge in Sr₂Ge"}, "standard_errors": {"valence_offset_eV": 0.2, "conduction_offset_eV": 0.2, "interface_dipole_eV": 0.2}, "definitions": {"valence_offset_eV": "The film's valence edge less the substrate's.", "conduction_offset_eV": "The film's conduction edge less the substrate's.", "work_of_separation_J_per_m2": "The energy to part the interface into two relaxed slabs, with the film still strained.", "shortest_distance_across_A": "The shortest distance between an atom of the substrate and one of the film.", "interface_dipole_eV": "How far joining raises the film's levels against the substrate's, from where a common vacuum level puts them.", "standard_errors": "Rough allowances for tied endings, a field in a slab, charge in r²SCAN's bands or a semimetal's gap on the k-mesh. They aren't statistical, and leave out the method's own error."}, "search": ["the learned potential PET-MAD, with D3's dispersion, relaxed 32 placings, and has a work of separation of 1.18 J/m² for this one", "GdTaO₄ ends, before relaxing and in one cell of its face, in O, O at 0.5 Å, GdTa at 1.3 Å, O at 2.1 Å (the cut goes through a plane of O₂, and leaves it partly filled, with O)", "Sr₂Ge ends, before relaxing and in one cell of its face, in Sr, SrGe at 0.8 Å, SrGe at 2.5 Å", "the potential has no spin, and was given Y in place of Gd"], "other_endings": [], "bonding": "shortest distance across 2.39 Å (Sr–O, the film's atom first); contacts within 1.17 times their covalent radii and 0.7 Å of both atoms' shortest: Sr–O 9.5 per nm² at 2.39–2.71 Å, Ge–Gd 1.2 per nm² at 3.00 Å", "structure": {"cell_A": [[5.141, 0.0, 0.0], [0.0, 16.385, 0.0], [0.0, 0.0, 56.0]], "symbols": "O O Gd Ta O O O O Gd Ta O O O O Gd Ta O O O O Gd Ta O O O O Gd Ta O O O O Gd Ta O O O O Gd Ta O O O O Gd Ta O O O O Gd Ta O O O O Gd Ta O O O O Gd Ta O O O O Gd Ta O O O O Gd Ta O O O O Gd Ta O O O O Gd Ta O O O O Gd Ta O O O O Gd Ta O O O O Gd Ta O O O O Gd Ta O O O O Gd Ta O O O O Gd Ta O O Sr Ge Sr Sr Ge Sr Sr Ge Sr Sr Ge Sr Sr Ge Sr Sr Ge Sr Sr Ge Sr Sr Ge Sr Sr Ge Sr Sr Ge Sr Sr Ge Sr Sr Ge Sr Sr Ge Sr Sr Ge Sr Sr Ge Sr Sr Ge Sr Sr Ge Sr Sr Ge Sr Sr Ge Sr Sr Ge Sr", "substrate_atoms": 126, "positions_from_the_learned_potential_A": [[0.25, 2.74, 7.02], [3.38, 5.14, 7.2], [1.88, 1.29, 8.11], [4.48, 3.94, 8.06], [0.67, 5.08, 8.81], [3.16, 2.97, 9.15], [0.49, 2.45, 9.62], [3.1, 0.41, 9.88], [1.69, 4.16, 10.7], [4.28, 1.62, 10.71], [0.29, 0.4, 11.5], [2.93, 2.41, 11.92], [0.17, 3.02, 12.12], [2.78, 5.01, 12.55], [1.39, 1.28, 13.33], [3.96, 3.79, 13.33], [0.0, 5.01, 14.11], [2.63, 3.07, 14.61], [4.99, 2.39, 14.7], [2.47, 0.46, 15.19], [1.08, 4.18, 15.97], [3.65, 1.68, 15.97], [4.84, 0.46, 16.76], [2.32, 2.39, 17.25], [4.68, 3.07, 17.34], [2.16, 5.01, 17.84], [0.77, 1.28, 18.62], [3.34, 3.79, 18.62], [4.53, 5.01, 19.4], [2.02, 3.02, 19.88], [4.4, 2.4, 20.12], [1.9, 0.43, 20.42], [0.41, 4.22, 21.24], [3.0, 1.66, 21.24], [4.15, 0.3, 22.1], [1.65, 2.56, 22.33], [4.04, 2.95, 22.87], [1.29, 5.0, 23.24], [0.32, 1.33, 23.67], [2.61, 3.85, 23.92], [3.6, 5.18, 24.75], [1.76, 2.57, 25.0], [0.25, 8.2, 7.02], [3.38, 10.6, 7.2], [1.88, 6.76, 8.11], [4.48, 9.41, 8.06], [0.67, 10.54, 8.81], [3.16, 8.44, 9.15], [0.49, 7.91, 9.62], [3.1, 5.87, 9.88], [1.69, 9.62, 10.7], [4.28, 7.09, 10.71], [0.29, 5.86, 11.5], [2.93, 7.87, 11.92], [0.17, 8.48, 12.12], [2.78, 10.47, 12.55], [1.39, 6.74, 13.33], [3.96, 9.25, 13.33], [0.0, 10.47, 14.11], [2.63, 8.53, 14.61], [4.99, 7.86, 14.7], [2.47, 5.92, 15.19], [1.08, 9.64, 15.97], [3.65, 7.14, 15.97], [4.84, 5.92, 16.76], [2.32, 7.86, 17.25], [4.68, 8.53, 17.34], [2.16, 10.47, 17.84], [0.77, 6.74, 18.62], [3.34, 9.25, 18.62], [4.53, 10.47, 19.4], [1.98, 8.5, 19.89], [4.37, 7.87, 20.04], [1.77, 5.92, 20.54], [0.38, 9.62, 21.24], [2.99, 7.16, 21.24], [4.08, 5.85, 22.05], [1.58, 7.98, 22.5], [3.98, 8.46, 22.63], [1.86, 10.63, 24.01], [0.0, 6.71, 23.9], [2.62, 8.93, 24.04], [4.0, 8.5, 25.23], [1.46, 7.91, 25.12], [0.25, 13.66, 7.02], [3.38, 16.06, 7.2], [1.88, 12.22, 8.11], [4.48, 14.87, 8.06], [0.67, 16.0, 8.81], [3.16, 13.9, 9.15], [0.49, 13.37, 9.62], [3.1, 11.33, 9.88], [1.69, 15.09, 10.7], [4.28, 12.55, 10.71], [0.29, 11.32, 11.5], [2.93, 13.33, 11.92], [0.17, 13.95, 12.12], [2.78, 15.93, 12.55], [1.39, 12.21, 13.33], [3.96, 14.71, 13.33], [0.0, 15.93, 14.11], [2.63, 13.99, 14.61], [4.99, 13.32, 14.7], [2.47, 11.38, 15.19], [1.08, 15.1, 15.97], [3.65, 12.6, 15.97], [4.84, 11.38, 16.76], [2.32, 13.32, 17.25], [4.68, 13.99, 17.34], [2.16, 15.93, 17.84], [0.77, 12.21, 18.62], [3.34, 14.71, 18.62], [4.53, 15.93, 19.4], [2.07, 13.86, 19.85], [4.49, 13.31, 20.08], [1.93, 11.25, 20.66], [0.61, 15.05, 21.15], [3.21, 12.45, 21.28], [4.42, 11.41, 22.27], [2.11, 13.51, 22.41], [4.63, 14.09, 22.92], [1.66, 16.14, 22.99], [0.84, 12.64, 24.17], [3.21, 15.19, 23.6], [4.08, 16.32, 24.84], [2.42, 14.07, 24.85], [0.46, 7.11, 48.98], [3.02, 8.78, 48.19], [3.03, 3.71, 48.36], [0.46, 9.71, 46.6], [0.45, 4.73, 46.57], [3.03, 6.82, 45.77], [3.03, 2.76, 44.31], [0.46, 8.75, 43.61], [0.46, 5.49, 43.4], [3.02, 7.97, 41.9], [3.02, 4.71, 41.68], [0.45, 10.7, 40.98], [0.46, 6.6, 39.54], [3.03, 8.81, 38.84], [3.03, 3.87, 38.63], [0.46, 9.59, 37.12], [0.46, 4.65, 36.9], [3.03, 6.86, 36.21], [3.03, 2.76, 34.76], [0.46, 8.75, 34.06], [0.46, 5.49, 33.85], [3.02, 7.97, 32.35], [3.02, 4.71, 32.13], [0.44, 10.68, 31.3], [0.44, 6.8, 30.02], [2.97, 8.8, 29.31], [3.07, 4.0, 29.17], [0.31, 9.49, 27.05], [0.45, 4.94, 27.64], [2.94, 6.63, 26.77], [0.46, 15.3, 48.98], [3.02, 0.58, 48.19], [3.03, 11.9, 48.36], [0.46, 1.52, 46.6], [0.45, 12.92, 46.57], [3.03, 15.01, 45.77], [3.03, 10.95, 44.31], [0.46, 0.56, 43.61], [0.46, 13.68, 43.4], [3.02, 16.16, 41.9], [3.02, 12.9, 41.68], [0.45, 2.51, 40.98], [0.46, 14.8, 39.54], [3.03, 0.61, 38.84], [3.03, 12.07, 38.63], [0.46, 1.4, 37.12], [0.46, 12.85, 36.9], [3.03, 15.05, 36.21], [3.03, 10.95, 34.76], [0.46, 0.56, 34.06], [0.46, 13.68, 33.85], [3.02, 16.16, 32.35], [3.02, 12.9, 32.13], [0.47, 2.52, 31.34], [0.48, 14.84, 29.9], [3.1, 0.75, 29.29], [2.97, 11.86, 28.91], [0.68, 1.92, 27.34], [0.39, 12.81, 27.28], [3.16, 14.92, 26.94]], "relaxed_positions_A": [[0.25, 2.74, 7.02], [3.38, 5.14, 7.2], [1.88, 1.29, 8.11], [4.48, 3.94, 8.06], [0.67, 5.08, 8.81], [3.16, 2.97, 9.15], [0.49, 2.45, 9.62], [3.1, 0.41, 9.88], [1.69, 4.16, 10.7], [4.28, 1.62, 10.71], [0.29, 0.4, 11.5], [2.93, 2.41, 11.92], [0.17, 3.02, 12.12], [2.78, 5.01, 12.55], [1.39, 1.28, 13.33], [3.96, 3.79, 13.33], [0.0, 5.01, 14.11], [2.63, 3.07, 14.61], [4.99, 2.39, 14.7], [2.47, 0.46, 15.19], [1.08, 4.18, 15.97], [3.65, 1.68, 15.97], [4.84, 0.46, 16.76], [2.32, 2.39, 17.25], [4.68, 3.07, 17.34], [2.16, 5.01, 17.84], [0.77, 1.28, 18.62], [3.34, 3.79, 18.62], [4.53, 5.01, 19.4], [2.01, 3.06, 19.86], [4.37, 2.4, 20.09], [1.89, 0.45, 20.42], [0.4, 4.21, 21.28], [2.98, 1.68, 21.28], [4.09, 0.31, 22.12], [1.6, 2.51, 22.35], [3.99, 2.99, 22.86], [1.25, 4.93, 23.27], [0.24, 1.34, 23.79], [2.57, 3.83, 24.01], [3.53, 5.22, 24.75], [1.8, 2.44, 25.03], [0.25, 8.2, 7.02], [3.38, 10.6, 7.2], [1.88, 6.76, 8.11], [4.48, 9.41, 8.06], [0.67, 10.54, 8.81], [3.16, 8.44, 9.15], [0.49, 7.91, 9.62], [3.1, 5.87, 9.88], [1.69, 9.62, 10.7], [4.28, 7.09, 10.71], [0.29, 5.86, 11.5], [2.93, 7.87, 11.92], [0.17, 8.48, 12.12], [2.78, 10.47, 12.55], [1.39, 6.74, 13.33], [3.96, 9.25, 13.33], [0.0, 10.47, 14.11], [2.63, 8.53, 14.61], [4.99, 7.86, 14.7], [2.47, 5.92, 15.19], [1.08, 9.64, 15.97], [3.65, 7.14, 15.97], [4.84, 5.92, 16.76], [2.32, 7.86, 17.25], [4.68, 8.53, 17.34], [2.16, 10.47, 17.84], [0.77, 6.74, 18.62], [3.34, 9.25, 18.62], [4.53, 10.47, 19.4], [1.99, 8.54, 19.88], [4.36, 7.86, 19.99], [1.78, 5.94, 20.54], [0.42, 9.65, 21.32], [3.01, 7.17, 21.26], [4.09, 5.88, 22.07], [1.59, 7.9, 22.53], [3.96, 8.5, 22.57], [1.76, 10.61, 23.76], [0.02, 6.66, 24.06], [2.61, 8.95, 24.01], [4.02, 8.56, 25.18], [1.48, 7.99, 25.14], [0.25, 13.66, 7.02], [3.38, 16.06, 7.2], [1.88, 12.22, 8.11], [4.48, 14.87, 8.06], [0.67, 16.0, 8.81], [3.16, 13.9, 9.15], [0.49, 13.37, 9.62], [3.1, 11.33, 9.88], [1.69, 15.09, 10.7], [4.28, 12.55, 10.71], [0.29, 11.32, 11.5], [2.93, 13.33, 11.92], [0.17, 13.95, 12.12], [2.78, 15.93, 12.55], [1.39, 12.21, 13.33], [3.96, 14.71, 13.33], [0.0, 15.93, 14.11], [2.63, 13.99, 14.61], [4.99, 13.32, 14.7], [2.47, 11.38, 15.19], [1.08, 15.1, 15.97], [3.65, 12.6, 15.97], [4.84, 11.38, 16.76], [2.32, 13.32, 17.25], [4.68, 13.99, 17.34], [2.16, 15.93, 17.84], [0.77, 12.21, 18.62], [3.34, 14.71, 18.62], [4.53, 15.93, 19.4], [2.03, 13.92, 19.8], [4.44, 13.31, 20.05], [1.92, 11.32, 20.61], [0.59, 15.07, 21.2], [3.19, 12.5, 21.31], [4.35, 11.4, 22.26], [2.03, 13.54, 22.38], [4.52, 14.03, 22.85], [1.58, 16.13, 23.04], [0.75, 12.61, 24.25], [3.13, 15.16, 23.61], [4.03, 16.22, 24.86], [2.36, 14.05, 24.85], [0.46, 7.12, 48.93], [3.03, 8.78, 48.13], [3.03, 3.72, 48.3], [0.46, 9.72, 46.54], [0.46, 4.73, 46.52], [3.03, 6.82, 45.71], [3.03, 2.77, 44.25], [0.46, 8.76, 43.55], [0.46, 5.5, 43.34], [3.03, 7.97, 41.84], [3.03, 4.72, 41.62], [0.46, 10.71, 40.92], [0.46, 6.61, 39.48], [3.03, 8.81, 38.78], [3.03, 3.88, 38.57], [0.46, 9.6, 37.06], [0.47, 4.66, 36.85], [3.04, 6.86, 36.15], [3.03, 2.77, 34.7], [0.46, 8.76, 34.0], [0.46, 5.5, 33.79], [3.03, 7.97, 32.29], [3.03, 4.72, 32.07], [0.44, 10.67, 31.34], [0.45, 6.75, 30.0], [2.96, 8.77, 29.26], [3.11, 3.99, 29.1], [0.28, 9.44, 27.09], [0.46, 4.98, 27.42], [2.92, 6.67, 26.77], [0.46, 15.31, 48.93], [3.03, 0.59, 48.13], [3.03, 11.91, 48.3], [0.46, 1.52, 46.54], [0.46, 12.93, 46.52], [3.03, 15.02, 45.71], [3.03, 10.96, 44.25], [0.46, 0.56, 43.55], [0.46, 13.69, 43.34], [3.03, 16.17, 41.84], [3.03, 12.91, 41.62], [0.46, 2.51, 40.92], [0.46, 14.8, 39.48], [3.03, 0.62, 38.78], [3.03, 12.07, 38.57], [0.46, 1.41, 37.06], [0.47, 12.85, 36.85], [3.04, 15.06, 36.15], [3.03, 10.96, 34.7], [0.46, 0.56, 34.0], [0.46, 13.69, 33.79], [3.03, 16.17, 32.29], [3.03, 12.91, 32.07], [0.47, 2.5, 31.38], [0.48, 14.8, 29.91], [3.19, 0.75, 29.24], [2.95, 11.83, 28.91], [0.8, 1.88, 27.36], [0.39, 12.75, 27.23], [3.18, 14.88, 26.93]], "largest_force_eV_per_A": 0.075}, "notes_on_the_results": {"warnings": ["GdTaO₄'s bare levels, and so the dipole, are those of its partly filled plane, and may be far from a real surface's. So may the line-up, where the crystals hardly bond.", "In r²SCAN's narrower gaps the two crystals' bands overlap, so charge that passes between them may make the offsets too small.", "The joined cell has rearranged, moving an atom of O in GdTaO₄ by 2.0 Å, and another search could end elsewhere."]}, "run_times": ["structure search with the learned potential PET-MAD and D3 (186 atoms): 498 s on 16 vCPUs (AMD EPYC).", "r²SCAN+rVV10 potentials and edges of a bulk crystal in our DFT code (12 atoms): 5 s on 16 vCPUs (AMD EPYC).", "HSE06 band edges of a bulk crystal in our DFT code (12 atoms): 31 s on 16 vCPUs (AMD EPYC).", "r²SCAN+rVV10 potentials and edges of a bulk crystal in our DFT code (12 atoms): 7 s on 16 vCPUs (AMD EPYC).", "HSE06 band edges of a bulk crystal in our DFT code (12 atoms): 15 s on 16 vCPUs (Intel Xeon).", "r²SCAN+rVV10 relaxation of a slab in our DFT code, 3 runs (126 to 186 atoms): 598 to 7,159 s each on 16 vCPUs (AMD EPYC).", "r²SCAN+rVV10 single point of a slab in our DFT code, 2 runs (126 to 186 atoms): 169 to 2,630 s each on 16 vCPUs (AMD EPYC).", "r²SCAN+rVV10 relaxation of a slab in our DFT code (60 atoms): 63 s on 16 vCPUs (AMD EPYC).", "r²SCAN+rVV10 single point of a slab in our DFT code (60 atoms): 32 s on 16 vCPUs (AMD EPYC)."]}